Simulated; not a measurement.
{"formula": "Ti6Sn2O", "space_group": "P-3m1", "property": "surface energy and work function", "of": {"face": "(1 0 -1 1)", "terminations": ["TiSn, with O at 0.27 Å beneath it as cut", "2 Ti, with 2 Ti at 0.52 Å beneath it as cut"]}, "method": {"name": "r²SCAN on a slab", "program": "dft"}, "notes": ["The cut breaks 24.2 Ti–Sn (2.93 to 2.97 Å), 24.2 Ti–Ti (2.83 to 3.01 Å) and 4.8 Ti–O (2.10 Å) bonds per nm², for the two new faces together.", "The slab's two sides differ, so its energy and stress are their means, and any pair of numbers is in the order of the terminations.", "The slab is bare and stoichiometric. A learned potential (PET-OMat) chose its cut and starting positions, from which r²SCAN relaxed it, with its middle held.", "The values leave out spin–orbit coupling."], "caution": "Some of these results are doubtful; see the notes after them.", "values": {"mean_surface_energy_J_per_m2": null, "work_function_eV": null}, "structure": {"cell": {"a": 5.91, "c": 4.783}, "sites": [["Ti", "6i", 0.1644, 0.8356, 0.2615], ["Sn", "2d", "1/3", "2/3", 0.7562], ["O", "1a", 0, 0, 0]], "relaxed_in": "r²SCAN", "starting_structure": "a guess, made by putting other elements into another crystal's structure, and relaxing or resizing it with learned potentials", "slab": {"atoms": 54, "thickness_A": 10.5, "surface_cell": {"a": 5.91, "b": 14.01, "gamma": 90.0}}}, "ground_state": {"method": "r²SCAN", "program": "dft", "energy_above_hull_meV_per_atom": 0, "magnetic_order": "antiferromagnetic", "kind_of_order_is_decided_in_this_method": false}, "notes_on_the_results": {"notes": ["The slab, or the cell that it's set against, may not have kept the crystal's state of spins and orbitals. So its figures are unreliable, and none is given as a value.", "The remaining notes are on the crystal's structure and ground state.", "The magnetic order is undecided, since the lowest states are too close to rank with confidence. Only some starts reach its moments, and DFT often gives such a metal moments that the real one lacks, so this one's may not be real."], "on_the_method": {"known_error": "None applies, since it gives no value."}}, "run_times": {"this_property": ["The learned potential PET-OMat, first guess at the structure, which DFT may not use (18 atoms): 12 s on 4 vCPUs (AMD EPYC).", "The learned potential PET-OMat, screening and relaxations of candidate slabs, 4 runs: from 36 s (at most 96 atoms, 1 face) to 1.9 min (at most 118 atoms, 2 faces) on 16 vCPUs, summing to 5.2 min.", "r²SCAN relaxation in a fixed cell, 4 runs (spin-polarised, cell with vacuum): from 2.0 min (36 atoms, 49 k-points, 5 steps) to 8.9 min (72 atoms, 28 k-points, 8 steps) on 16 vCPUs (AMD EPYC), summing to 21 min.", "r²SCAN single point, 8 runs (spin-polarised): from 29 s (18 atoms, 700 k-points) to 8.2 min (54 atoms, 40 k-points, cell with vacuum) on 16 vCPUs (AMD EPYC), summing to 30 min.", "Together these used 15 vCPU-hours.", "These runs were for 4 cuts of its faces together."]}}